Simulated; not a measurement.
{"formula": "Fr2RbInF6", "space_group": "Fm-3m", "property": "orbital make-up of the electronic states", "method": {"name": "r²SCAN, with Löwdin's projections of the states", "program": "our DFT code", "known_error": "In our tests on 61 crystals, our DFT code and VASP agreed within 0.05 eV on a centre and 1 point on a share nine times in ten, but another choice of orbitals often changes a share by 10 to 60% of itself, and typically moves a centre by 0.1 eV, or by 0.3 for an early metal's d and 0.7 for a metal's p."}, "notes": ["Our DFT code projects the states on free atoms' orbitals, made orthogonal by Löwdin's method, and our own script averages over energy, so counts and shares are approximate.", "A shell's centre is the mean energy of the middle 80% of its filled states, over all its element's atoms, and its marks are the means around their 10% and 90% points. Its count includes its share of the bonds, so a formally empty shell has one too.", "What a shell has below the lowest energy that is counted, as in the 2s bands of N, O and F, is left out, so its count can be short.", "Energies are from the valence-band top, and states are counted down to −12 eV, or −17 for Rb 4p and In 5s. A shell may have gaps between its marks, so its centre is a mean and needn't be a level. Weight in a distant band can pull a mark far out, and the centre too.", "The shares of the highest filled and the lowest empty state are means over any states that are degenerate with them. Those within 0.3 eV can differ, since a flatter band nearby can outweigh that state.", "These states are calculated without spin–orbit coupling, which would split In 5p and Rb 4p.", "The remaining notes are on the crystal's structure and ground state.", "Nearly all the compounds of Fr from which the hull is built are copies of like elements' compounds, so a missing competing phase is likelier than usual.", "The gap of a halide in r²SCAN is typically 25 to 35% too narrow, by our tests."], "caution": "Some of these results are doubtful; see the notes after them.", "structure": {"cell": {"a": 9.529}, "sites": [["Fr", "8c", 0.25, 0.25, 0.25], ["Rb", "4a", 0, 0, 0], ["In", "4b", 0.5, 0.5, 0.5], ["F", "24e", 0.2815, 0, 0]], "relaxed_in": "r²SCAN", "starting_structure": "a guess, made by putting other elements into another crystal's structure, with its cell estimated from like compounds, by learned potentials and a fit to DFT's volumes"}, "values": {"filled_shells": {"Rb 4p": {"electrons_per_atom": 6.0, "centre_eV": -6.66, "lower_mark_eV": -6.7, "upper_mark_eV": -5.9}, "In 5s": {"electrons_per_atom": 0.4, "centre_eV": -3.31, "lower_mark_eV": -3.5, "upper_mark_eV": -3.2}, "In 5p": {"electrons_per_atom": 0.6, "centre_eV": -2.07, "lower_mark_eV": -3.8, "upper_mark_eV": -1.4}, "F 2p": {"electrons_per_atom": 5.7, "centre_eV": -0.74, "lower_mark_eV": -2.4, "upper_mark_eV": -0.2}}, "shares_within_0.3_eV_of_the_valence_band_top_percent": {"F 2p": 95, "the rest": 5}, "shares_within_0.3_eV_of_the_conduction_band_bottom_percent": {"In 5s": 15, "F 2p": 7, "the rest": 78}, "shares_of_the_highest_filled_state_percent": {"F 2p": 92, "the rest": 8}, "shares_of_the_lowest_empty_state_percent": {"In 5s": 13, "F 2p": 6, "the rest": 81}}, "ground_state": {"method": "r²SCAN", "program": "our DFT code", "energy_above_hull_meV_per_atom": 0, "magnetic_order": "none"}, "notes_on_the_results": {"notes": ["The highest energy at which Rb 4p holds most of the states is −6.61 eV, and the next band begins 2.60 eV above that.", "The rest of the states lies in shells that aren't named, such as most elements' outer s, or in no orbital, as between the atoms. At the conduction-band bottom it is so large that the named shells are a poor description. Most metals' empty p shells aren't projected on, so their neighbours' counts and shares take in part of that weight."]}, "run_times": {"this_property": ["Our DFT code, r²SCAN single point with density of states (10 atoms, 5×5×5 k-mesh, 10×10×10 k-mesh for the density of states): 10 s on 16 vCPUs (Intel Xeon)."]}}